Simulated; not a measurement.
{"formula": "Fe4P6ON12", "space_group": "I-43m", "property": "magnetic ground state among collinear orders", "method": {"name": "r²SCAN", "program": "dft", "known_error": "On insulators without a U in our tests, it told rightly whether a magnet has a net moment or is an antiferromagnet in 124 of 135, missed measured ordered moments by 0.4 μB on average, and gave an order to 9 of 22 that really have none. Its competing phases and elements may have used one too. Put on one zero, their energies agreed within 0.13 meV per atom in nine of ten, but about one magnetic run in fifty ended in another state."}, "notes": ["The moments are spins alone, and a site's is that within a sphere whose radius is about 0.4 of its atom's shortest bond."], "caution": "Some of these results are doubtful; see the notes after them.", "values": {"magnetic_order": "ferrimagnetic", "kind_of_order_is_decided_in_this_method": true, "net_moment_μB_per_formula_unit": 0.0, "site_moments_μB": {"Fe": [3.26, -3.26], "N": [0.03, -0.03]}, "list_of_orders_from_another_structure_or_filling": [{"order": "the ground state's order (spins opposed in none of the Fe–Fe pairs at 3.29 Å, 4/5 at 3.33 Å, 2/3 at 4.63 Å, all at 4.65 Å and 2/3 at 4.70 Å)", "energy_meV_per_magnetic_atom": -34}, {"order": "spins opposed in none of the Fe–Fe pairs at 3.29 Å, 4/5 at 3.33 Å, 2/3 at 4.63 Å, none at 4.65 Å and 2/3 at 4.70 Å", "energy_meV_per_magnetic_atom": -33}, {"order": "spins opposed in none of the Fe–Fe pairs at 3.29 Å, 4/5 at 3.33 Å, 1/3 at 4.63 Å, none at 4.65 Å and 1/3 at 4.70 Å", "energy_meV_per_magnetic_atom": -33}, {"order": "spins opposed in none of the Fe–Fe pairs at 3.29 Å, 3/5 at 3.33 Å, all at 4.63 Å, none at 4.65 Å and 1/3 at 4.70 Å", "energy_meV_per_magnetic_atom": -26}, {"order": "spins opposed in all of the Fe–Fe pairs at 3.29 Å, 2/5 at 3.33 Å, 1/3 at 4.63 Å, half at 4.65 Å and 2/3 at 4.70 Å", "energy_meV_per_magnetic_atom": -24}, {"order": "parallel spins", "energy_meV_per_magnetic_atom": 0}]}, "structure": {"cell": {"a": 8.055}, "sites": [["Fe", "8c", 0.1458, 0.1458, 0.1458], ["P", "12d", 0.25, 0.5, 0], ["O", "2a", 0, 0, 0], ["N", "24g", 0.1381, 0.1381, 0.4028]], "relaxed_in": "r²SCAN", "starting_structure": "a guess, made by putting other elements into another crystal's structure, and relaxing or resizing it with learned potentials"}, "ground_state": {"method": "r²SCAN", "program": "dft", "energy_above_hull_meV_per_atom": 0}, "notes_on_the_results": {"notes": ["By their coarse meshes of k-points, the list's energies can be several meV off.", "The runs in the list of orders had another structure, spin state or filling of the orbitals than the ground state, so their energies don't measure the coupling of its spins.", "Its opposed Fe moments are equal, as in an antiferromagnet, and it counts as ferrimagnetic only because the cell that was calculated lacks the symmetry that relates their sites in the structure that is given. Spins are opposed in 2/3 of the Fe–Fe pairs at 3.32 Å and in 2/3 at 4.68 Å.", "This is the lowest state found from 24 collinear starts. The list's distances and energies, per Fe, are from rougher runs with fewer k-points, on one structure close to the final one. With the two compared states relaxed and with the full k-points, this state lies 32 meV per Fe below parallel spins. The list leaves out further states, from −11.8 up.", "Parallel spins gain 165 meV per Fe on leaving the crystal's symmetry, under which the electrons share a degenerate level's orbitals equally. That comes from filling some of those orbitals rather than others, together with the distortion, and mostly from the filling if the atoms hardly move. The comparison of the orders allows for it.", "A distortion to a lower symmetry strains the crystal by up to 0.2% and shifts atoms by up to 0.05 Å, which is averaged out in the structure that is given.", "Without a U, the gap in r²SCAN of a compound with moments on an open d shell can be several times too narrow."]}}